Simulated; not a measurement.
{"material": "F-43m AlAs(110) on I4/mmm Th₂N₂Te(101)", "family": "junctions of semiconductors and insulators", "design": {"substrate": "Th2N2Te", "film": "AlAs", "fit": 1}, "method": "One abrupt interface between two stoichiometric slabs in vacuum, at 0 K, with the film strained to the substrate. Indices are on the axes of each space group's standard setting. Each crystal was relaxed beforehand in r²SCAN+rVV10 in VASP. The learned potential PET-MAD ranked its faces and endings, and with D3 chose the arrangement, and but for magnetic metals and some other magnets set the film's thinning and inner displacements and each slab's far face, which DFT holds as they are. r²SCAN+rVV10 in our DFT code (PAW, 480 eV, dipole correction) relaxed up to 6 Å on each side of the interface, and the same atoms of each slab alone, for up to three pairs of endings. The values are those of the pair with the highest work of separation less the cost of its two cuts, which is the potential's less what the bare slabs gain in DFT. Band edges are those of the unstrained bulk crystals in HSE06, plus any spin–orbit shift from r²SCAN in VASP, lined up by the atoms' potentials in each slab's middle, and followed to the interface along any field there.", "check_against_measurements": {"summary": "The valence offsets were compared with published measurements on 103 pairs, whatever face was measured, and the conduction offsets on 40, many of them derived from measured gaps. They were 0.91 and 0.93 eV off (root mean square). Half of the valence offsets were within 0.38 eV, but 19 missed by over 1 eV, and the worst by 3.9 eV. Sorted afterwards, those with a face that is said to be made neutral by a partly filled plane, or with a warning of a field, did no better than predicting no change, and those with a gap of over 6 eV were about 1.2 eV off. The work and the dipole are unchecked. About a fifth of the library was added after this comparison: most of its magnets, ordered alloys and semimetals, every crystal of over 24 atoms, and those with Pr, Nd or a noble gas.", "properties": {"valence offset": {"bar": "missed, with a mean error in a change of 0.92 eV, against a bar of 0.35 and 1.76 for predicting no change", "least_change_taken_as_resolved": "0.95 eV"}, "conduction offset": {"bar": "missed, with a mean error in a change of 0.70 eV, against a bar of 0.35 and 1.42 for predicting no change", "least_change_taken_as_resolved": "0.95 eV"}}}, "known_limit": "Our DFT code often warns that a k-mesh, which is shifted off Γ, lacks the crystal's symmetry. For 107 bulk crystals with that warning, the HSE06 gaps were within 0.1 eV of VASP's. Its effect on the slabs is untested.", "warnings": ["Nothing tests how far the two crystals would react in time, or whether this interface could be grown. Other faces, endings or oxygen contents can give very different values."], "caution": "Some of these results are doubtful; see the notes after them.", "substrate": {"formula": "Th2N2Te", "space_group": "I4/mmm", "lattice_lengths_A": [4.096, 4.096, 13.086], "face": "(101)", "cells_in_the_ending": 1, "outer_planes_before_relaxing": "Th, N at 0.3 Å, Te at 1.3 Å, N at 2.3 Å", "on_the_relaxed_bare_face": "each element's outermost atom lies at a depth of 0.0 Å for Th, 0.1 Å for N and 1.1 Å for Te", "hse06_gap_eV": 2.05, "r2scan_rvv10_gap_without_spin_orbit_coupling_eV": 1.98, "spin_orbit_coupling_included": true, "bare_ionisation_energy_eV": 3.18, "bare_electron_affinity_eV": 1.14}, "film": {"formula": "AlAs", "space_group": "F-43m", "lattice_lengths_A": [5.667, 5.667, 5.667], "face": "(110)", "cells_in_the_ending": 1, "outer_planes_before_relaxing": "AlAs, AlAs at 2.0 Å", "on_the_relaxed_bare_face": "each element's outermost atom lies at a depth of 0.0 Å for As and 0.7 Å for Al", "note": "The lattice lengths are the unstrained crystal's, and the bare levels the strained film's.", "hse06_gap_eV": 1.98, "r2scan_rvv10_gap_without_spin_orbit_coupling_eV": 1.76, "spin_orbit_coupling_included": true, "bare_ionisation_energy_eV": 5.73, "bare_electron_affinity_eV": 3.75}, "fit": "5 cells of AlAs(110) on 4 of Th₂N₂Te(101), with [1-12] along [1-1-1], in 112.3 Å² and 190 atoms; the film is strained by +3.1% and −4.0% in the plane and +0.1% along its normal", "values": {"valence_offset_eV": -0.38, "conduction_offset_eV": -0.44, "work_of_separation_J_per_m2": 0.83, "shortest_distance_across_A": 1.87, "interface_dipole_eV": 2.17, "alignment": "staggered (type II), with the lower conduction edge in AlAs and the higher valence edge in Th₂N₂Te"}, "standard_errors": {}, "definitions": {"valence_offset_eV": "The film's valence edge less the substrate's.", "conduction_offset_eV": "The film's conduction edge less the substrate's.", "work_of_separation_J_per_m2": "The energy to part the interface into two relaxed slabs, with the film still strained.", "shortest_distance_across_A": "The shortest distance between an atom of the substrate and one of the film.", "interface_dipole_eV": "How far joining raises the film's levels against the substrate's, from where a common vacuum level puts them."}, "search": ["the learned potential PET-MAD, with D3's dispersion, relaxed 32 placings, and has a work of separation of 0.76 J/m² for this one", "Th₂N₂Te ends, before relaxing and in one cell of its face, in Th, N at 0.3 Å, Te at 1.3 Å, N at 2.3 Å", "AlAs ends, before relaxing and in one cell of its face, in AlAs, AlAs at 2.0 Å"], "other_endings": [], "bonding": "shortest distance across 1.87 Å (Al–N, the film's atom first); contacts within 1.17 times their covalent radii and 0.7 Å of both atoms' shortest: Al–N 1.8 per nm² at 1.87–1.88 Å, As–Th 3.6 per nm² at 3.00–3.38 Å, Al–Th 0.9 per nm² at 3.71 Å", "structure": {"cell_A": [[2.048, 6.856, 0.0], [-14.337, 6.856, 0.0], [0.0, 0.0, 50.4]], "symbols": "Th N Te N Th Th N Te N Th Th N Te N Th Th N Te N Th Th N Te N Th Th N Te N Th Th N Te N Th Th N Te N Th Th N Te N Th Th N Te N Th Th N Te N Th Th N Te N Th Th N Te N Th Th N Te N Th Th N Te N Th Th N Te N Th Th N Te N Th Th N Te N Th Th N Te N Th Th N Te N Th Al As Al As Al As Al As Al As Al As Al As Al As Al As Al As Al As Al As Al As Al As Al As Al As Al As Al As Al As Al As Al As Al As Al As Al As Al As Al As Al As Al As Al As Al As Al As Al As Al As Al As Al As Al As Al As Al As Al As Al As Al As Al As Al As Al As Al As", "substrate_atoms": 100, "positions_from_the_learned_potential_A": [[-10.24, 7.16, 6.75], [-8.19, 8.1, 6.84], [-10.24, 11.53, 7.81], [-10.24, 7.86, 8.8], [-8.2, 8.98, 9.02], [-10.24, 6.23, 10.52], [-8.19, 7.37, 10.77], [-10.24, 10.53, 11.74], [-10.24, 6.79, 12.72], [-8.19, 7.88, 13.06], [-10.24, 5.09, 14.33], [-12.29, 6.18, 14.67], [-10.24, 9.3, 15.65], [-10.24, 5.57, 16.63], [-12.29, 6.66, 16.97], [-8.19, 10.73, 18.24], [-10.24, 11.81, 18.58], [-10.24, 8.08, 19.56], [-8.24, 11.22, 20.56], [-10.25, 12.33, 20.84], [-8.23, 9.68, 22.42], [-10.4, 10.74, 22.64], [-10.3, 7.06, 23.35], [-8.2, 10.67, 24.48], [-10.26, 11.57, 24.77], [-6.15, 7.16, 6.75], [-4.1, 8.1, 6.84], [-8.19, 4.67, 7.81], [-6.15, 7.86, 8.8], [-4.1, 8.98, 9.02], [-6.15, 6.23, 10.52], [-4.1, 7.37, 10.77], [-6.14, 10.53, 11.74], [-6.14, 6.79, 12.72], [-4.1, 7.88, 13.06], [-6.14, 5.09, 14.33], [-8.19, 6.18, 14.67], [-6.14, 9.3, 15.65], [-6.14, 5.57, 16.63], [-8.19, 6.66, 16.97], [-6.14, 3.87, 18.24], [-8.19, 4.96, 18.58], [-6.14, 8.08, 19.56], [-6.15, 4.39, 20.52], [-8.2, 5.5, 20.82], [-4.1, 9.64, 22.3], [-6.16, 10.76, 22.5], [-6.17, 7.09, 23.39], [-6.12, 3.72, 24.37], [-8.15, 4.7, 24.6], [-0.0, 0.3, 6.75], [-12.29, 8.1, 6.84], [0.0, 4.67, 7.81], [-0.0, 1.0, 8.8], [-12.29, 8.98, 9.02], [-12.29, 13.09, 10.52], [-12.29, 7.37, 10.77], [0.0, 3.67, 11.74], [-12.29, 13.65, 12.72], [-12.29, 7.88, 13.06], [-12.29, 11.95, 14.33], [0.0, 6.18, 14.67], [-0.0, 2.45, 15.65], [-12.29, 12.43, 16.63], [0.0, 6.66, 16.97], [-12.29, 10.73, 18.24], [-0.0, 4.96, 18.58], [-0.0, 1.22, 19.56], [-12.27, 11.15, 20.5], [-0.01, 5.48, 20.84], [-12.28, 9.55, 22.1], [0.14, 3.82, 22.56], [-0.02, 0.11, 23.3], [-12.3, 10.63, 25.44], [-0.02, 4.61, 24.71], [-2.05, 7.16, 6.75], [-2.05, 1.24, 6.84], [-4.09, 4.67, 7.81], [-2.05, 7.86, 8.8], [-2.05, 2.13, 9.02], [-2.05, 6.23, 10.52], [-0.0, 7.37, 10.77], [-4.1, 3.67, 11.74], [-2.05, 6.79, 12.72], [-2.05, 1.03, 13.06], [-2.05, 5.09, 14.33], [-4.1, 6.18, 14.67], [-4.1, 2.45, 15.65], [-2.05, 5.57, 16.63], [-4.1, 6.66, 16.97], [-2.05, 3.87, 18.24], [-4.1, 4.96, 18.58], [-2.05, 8.08, 19.56], [-2.0, 4.36, 20.53], [-4.09, 5.49, 20.81], [-2.02, 2.75, 22.33], [-4.06, 3.85, 22.43], [-2.03, 7.02, 23.34], [-2.03, 3.63, 24.46], [-4.08, 4.67, 24.54], [-2.82, 6.58, 42.95], [-5.91, 10.26, 43.65], [-5.63, 9.06, 41.52], [-3.32, 8.37, 41.4], [-2.97, 6.97, 39.4], [-5.98, 10.39, 39.44], [-5.63, 9.05, 37.42], [-3.32, 8.36, 37.42], [-2.97, 6.99, 35.41], [-5.99, 10.42, 35.41], [-5.63, 9.05, 33.4], [-3.32, 8.36, 33.4], [-2.93, 6.95, 31.49], [-6.02, 10.44, 31.42], [-5.64, 9.04, 29.47], [-3.32, 8.42, 29.55], [-2.84, 6.71, 28.0], [-5.9, 10.27, 27.39], [-6.51, 5.21, 42.95], [-9.6, 8.89, 43.65], [-9.32, 7.69, 41.52], [-7.01, 7.0, 41.4], [-6.66, 5.6, 39.4], [-9.67, 9.02, 39.44], [-9.32, 7.67, 37.42], [-7.01, 6.99, 37.42], [-6.66, 5.62, 35.41], [-9.67, 9.05, 35.41], [-9.32, 7.67, 33.4], [-7.01, 6.99, 33.4], [-6.68, 5.62, 31.44], [-9.7, 9.05, 31.37], [-9.46, 7.78, 29.27], [-7.12, 7.09, 29.5], [-6.6, 5.29, 28.06], [-9.62, 8.86, 27.07], [-8.15, 10.69, 42.95], [-13.29, 7.52, 43.65], [-13.0, 6.32, 41.52], [-10.69, 5.63, 41.4], [-8.3, 11.09, 39.4], [-13.35, 7.65, 39.44], [-13.01, 6.3, 37.42], [-10.7, 5.62, 37.42], [-8.3, 11.1, 35.41], [-13.36, 7.67, 35.41], [-13.01, 6.3, 33.4], [-10.7, 5.62, 33.4], [-8.35, 11.13, 31.4], [-13.33, 7.64, 31.35], [-13.05, 6.3, 29.27], [-10.72, 5.64, 29.36], [-8.25, 10.65, 27.84], [-13.22, 7.45, 27.08], [-11.84, 9.32, 42.95], [-0.59, 6.15, 43.65], [-0.3, 4.95, 41.52], [-12.33, 11.11, 41.4], [-11.98, 9.72, 39.4], [-0.65, 6.28, 39.44], [-0.31, 4.93, 37.42], [-12.33, 11.1, 37.42], [-11.98, 9.73, 35.41], [-0.66, 6.3, 35.41], [-0.31, 4.93, 33.4], [-12.33, 11.1, 33.4], [-12.01, 9.76, 31.33], [-0.63, 6.28, 31.37], [-0.21, 4.91, 29.37], [-12.28, 11.02, 29.2], [-12.01, 9.66, 27.01], [-0.64, 6.26, 27.31], [-1.19, 1.09, 42.95], [-4.27, 4.78, 43.65], [-3.99, 3.58, 41.52], [-1.68, 2.88, 41.4], [-1.33, 1.49, 39.4], [-4.34, 4.91, 39.44], [-4.0, 3.56, 37.42], [-1.68, 2.87, 37.42], [-1.33, 1.5, 35.41], [-4.35, 4.93, 35.41], [-4.0, 3.56, 33.4], [-1.68, 2.87, 33.4], [-1.28, 1.48, 31.44], [-4.35, 4.94, 31.42], [-3.89, 3.52, 29.51], [-1.6, 2.85, 29.4], [-1.07, 1.13, 27.78], [-4.31, 4.88, 27.54]], "relaxed_positions_A": [[-10.24, 7.16, 6.75], [-8.19, 8.1, 6.84], [-10.24, 11.53, 7.81], [-10.24, 7.86, 8.8], [-8.2, 8.98, 9.02], [-10.24, 6.23, 10.52], [-8.19, 7.37, 10.77], [-10.24, 10.53, 11.74], [-10.24, 6.79, 12.72], [-8.19, 7.88, 13.06], [-10.24, 5.09, 14.33], [-12.29, 6.18, 14.67], [-10.24, 9.3, 15.65], [-10.24, 5.57, 16.63], [-12.29, 6.66, 16.97], [-8.19, 10.73, 18.24], [-10.24, 11.81, 18.58], [-10.24, 8.08, 19.56], [-8.23, 11.18, 20.55], [-10.26, 12.37, 20.85], [-8.23, 9.63, 22.21], [-10.23, 10.75, 22.7], [-10.28, 7.04, 23.24], [-8.22, 11.08, 25.3], [-10.31, 11.75, 24.82], [-6.15, 7.16, 6.75], [-4.1, 8.1, 6.84], [-8.19, 4.67, 7.81], [-6.15, 7.86, 8.8], [-4.1, 8.98, 9.02], [-6.15, 6.23, 10.52], [-4.1, 7.37, 10.77], [-6.14, 10.53, 11.74], [-6.14, 6.79, 12.72], [-4.1, 7.88, 13.06], [-6.14, 5.09, 14.33], [-8.19, 6.18, 14.67], [-6.14, 9.3, 15.65], [-6.14, 5.57, 16.63], [-8.19, 6.66, 16.97], [-6.14, 3.87, 18.24], [-8.19, 4.96, 18.58], [-6.14, 8.08, 19.56], [-6.19, 4.38, 20.56], [-8.2, 5.51, 20.84], [-4.13, 9.64, 22.34], [-6.3, 10.75, 22.6], [-6.16, 7.11, 23.4], [-6.13, 3.78, 24.35], [-8.12, 4.83, 24.67], [-0.0, 0.3, 6.75], [-12.29, 8.1, 6.84], [0.0, 4.67, 7.81], [-0.0, 1.0, 8.8], [-12.29, 8.98, 9.02], [-12.29, 13.09, 10.52], [-12.29, 7.37, 10.77], [0.0, 3.67, 11.74], [-12.29, 13.65, 12.72], [-12.29, 7.88, 13.06], [-12.29, 11.95, 14.33], [0.0, 6.18, 14.67], [0.0, 2.45, 15.65], [-12.29, 12.43, 16.63], [0.0, 6.66, 16.97], [-12.29, 10.73, 18.24], [0.0, 4.96, 18.58], [0.0, 1.22, 19.56], [-12.25, 11.16, 20.56], [0.0, 5.47, 20.86], [-12.24, 9.59, 22.24], [0.12, 3.8, 22.57], [-0.06, 0.09, 23.27], [-12.26, 10.48, 25.22], [-0.05, 4.55, 24.72], [-2.05, 7.16, 6.75], [-2.05, 1.24, 6.84], [-4.09, 4.67, 7.81], [-2.05, 7.86, 8.8], [-2.05, 2.13, 9.02], [-2.05, 6.23, 10.52], [-0.0, 7.37, 10.77], [-4.1, 3.67, 11.74], [-2.05, 6.79, 12.72], [-2.05, 1.03, 13.06], [-2.05, 5.09, 14.33], [-4.1, 6.18, 14.67], [-4.1, 2.45, 15.65], [-2.05, 5.57, 16.63], [-4.1, 6.66, 16.97], [-2.05, 3.87, 18.24], [-4.1, 4.96, 18.58], [-2.05, 8.08, 19.56], [-2.01, 4.35, 20.55], [-4.08, 5.48, 20.83], [-2.03, 2.72, 22.3], [-4.07, 3.8, 22.43], [-2.04, 6.99, 23.36], [-2.03, 3.58, 24.44], [-4.06, 4.65, 24.53], [-2.8, 6.4, 42.86], [-5.89, 10.08, 43.56], [-5.61, 8.88, 41.43], [-3.3, 8.19, 41.31], [-2.95, 6.79, 39.31], [-5.96, 10.21, 39.35], [-5.61, 8.86, 37.33], [-3.3, 8.18, 37.33], [-2.95, 6.81, 35.32], [-5.96, 10.23, 35.32], [-5.61, 8.86, 33.31], [-3.3, 8.18, 33.31], [-2.89, 6.77, 31.4], [-6.03, 10.28, 31.36], [-5.68, 8.9, 29.39], [-3.34, 8.29, 29.53], [-2.87, 6.6, 27.97], [-5.74, 9.98, 27.25], [-6.49, 5.02, 42.86], [-9.58, 8.71, 43.56], [-9.29, 7.51, 41.43], [-6.98, 6.82, 41.31], [-6.63, 5.42, 39.31], [-9.64, 8.84, 39.35], [-9.3, 7.49, 37.33], [-6.99, 6.81, 37.33], [-6.64, 5.44, 35.32], [-9.65, 8.86, 35.32], [-9.3, 7.49, 33.31], [-6.99, 6.81, 33.31], [-6.68, 5.45, 31.35], [-9.67, 8.84, 31.28], [-9.51, 7.51, 29.17], [-7.13, 6.9, 29.41], [-6.6, 5.05, 28.04], [-9.63, 8.55, 27.0], [-8.13, 10.51, 42.86], [-13.26, 7.34, 43.56], [-12.98, 6.14, 41.43], [-10.67, 5.44, 41.31], [-8.27, 10.91, 39.31], [-13.33, 7.47, 39.35], [-12.99, 6.12, 37.33], [-10.67, 5.43, 37.33], [-8.27, 10.92, 35.32], [-13.34, 7.49, 35.32], [-12.99, 6.12, 33.31], [-10.67, 5.43, 33.31], [-8.36, 10.96, 31.22], [-13.27, 7.44, 31.23], [-12.94, 6.08, 29.14], [-10.65, 5.3, 29.06], [-8.15, 10.47, 27.06], [-13.25, 7.33, 26.98], [-11.81, 9.14, 42.86], [-0.56, 5.97, 43.56], [-0.28, 4.77, 41.43], [-12.31, 10.93, 41.31], [-11.96, 9.53, 39.31], [-0.63, 6.09, 39.35], [-0.29, 4.75, 37.33], [-12.31, 10.92, 37.33], [-11.96, 9.55, 35.32], [-0.64, 6.12, 35.32], [-0.29, 4.75, 33.31], [-12.31, 10.92, 33.31], [-11.97, 9.58, 31.21], [-0.58, 6.1, 31.3], [-0.14, 4.75, 29.28], [-12.23, 10.82, 29.04], [-11.92, 9.45, 26.76], [-0.67, 6.15, 27.3], [-1.16, 0.91, 42.86], [-4.25, 4.6, 43.56], [-3.97, 3.4, 41.43], [-1.66, 2.7, 41.31], [-1.31, 1.31, 39.31], [-4.32, 4.72, 39.35], [-3.97, 3.38, 37.33], [-1.66, 2.69, 37.33], [-1.31, 1.32, 35.32], [-4.33, 4.75, 35.32], [-3.97, 3.38, 33.31], [-1.66, 2.69, 33.31], [-1.23, 1.29, 31.34], [-4.34, 4.78, 31.37], [-3.88, 3.35, 29.46], [-1.57, 2.71, 29.33], [-1.09, 1.02, 27.67], [-4.29, 4.74, 27.52]], "largest_force_eV_per_A": 0.077}, "notes_on_the_results": {"warnings": ["The joined cell has rearranged, moving an atom of N in Th₂N₂Te by 1.4 Å, and another search could end elsewhere."]}, "run_times": ["structure search with the learned potential PET-MAD and D3 (190 atoms): 306 s on 16 vCPUs (AMD EPYC).", "r²SCAN+rVV10 potentials and edges of a bulk crystal in our DFT code, 2 runs (2 to 5 atoms): 4 s each on 16 vCPUs (AMD EPYC).", "HSE06 band edges of a bulk crystal in our DFT code, 2 runs (2 to 5 atoms): 6 to 9 s each on 16 vCPUs (AMD EPYC).", "r²SCAN+rVV10 relaxation of a slab in our DFT code, 3 runs (90 to 190 atoms): 52 to 1,635 s each on 16 vCPUs (AMD EPYC, Intel Xeon).", "r²SCAN+rVV10 single point of a slab in our DFT code, 3 runs (90 to 190 atoms): 65 to 423 s each on 16 vCPUs (Intel Xeon)."]}